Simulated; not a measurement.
{"material": "amorphous As₂₇Te₇₃", "family": "chalcogenide glasses", "design": {"Ge": 0, "As": 27, "Sb": 0, "Si": 0, "Ga": 0, "chalcogens": {"Te": 100}}, "nominal_atomic_percent": {"As": 27, "Te": 73.0}, "method": "One small cell of this glass, which a learned potential quenched from the melt. r²SCAN-D3 in the DFT code relaxed the atoms without spin, in a cell whose volume the potential had set, and HSE06 was run on the result. A gap lies between a cell's highest filled and lowest empty levels at Γ. The gap without tail states leaves about four orbitals per hundred atoms out of each band. The formation energy is from the elements' crystals, with no correction. The quench is many orders of magnitude faster than any real melt's, and the glass has no hydrogen or pores, so a deposited film may be denser or lighter. This composition may crystallise or unmix when it is really melted. In tests r²SCAN-D3 lowered the potential's resting cells by 20 to 75 meV/atom, so the potential's structures are approximate.", "check_against_measurements": "None of these values has been checked against measurements.", "atoms_in_the_cell": {"As": 22, "Te": 60}, "shows_crystalline_order": false, "formation_energy_ev_per_atom": 0.123, "r2scan_gap_ev": 0.221, "r2scan_gap_without_tail_states_ev": 0.766, "hse06_gap_ev": 0.331, "hse06_gap_without_tail_states_ev": 1.004, "relaxation": {"converged": true, "steps": 18, "energy_change_ev": -2.598, "largest_force_left_ev_per_angstrom": 0.044}, "structure_from_the_learned_potential": {"cubic_cell_side_angstrom": 14.017, "positions_angstrom": {"As": [[5.627, 8.339, 6.243], [2.701, 0.466, 12.587], [11.043, 13.115, 7.848], [5.79, 13.142, 0.14], [12.158, 0.13, 4.199], [9.314, 11.434, 8.469], [4.349, 0.481, 5.688], [14.007, 6.564, 6.583], [3.897, 8.783, 11.487], [10.861, 10.232, 9.982], [0.878, 4.322, 5.883], [6.756, 7.151, 13.681], [11.113, 5.0, 5.394], [8.337, 13.022, 10.145], [7.602, 13.587, 1.783], [3.652, 12.071, 5.637], [9.957, 0.78, 9.349], [11.759, 0.622, 11.037], [6.835, 11.254, 12.852], [12.502, 11.746, 3.549], [4.968, 8.122, 3.851], [6.918, 6.556, 3.538]], "Te": [[7.87, 8.549, 10.147], [10.468, 4.921, 1.427], [3.179, 1.187, 7.955], [12.639, 13.049, 0.275], [11.923, 2.948, 12.413], [1.256, 12.625, 1.785], [4.443, 2.351, 11.882], [11.361, 1.014, 1.768], [3.228, 6.187, 4.251], [6.532, 1.678, 2.938], [6.817, 0.935, 12.541], [0.972, 1.277, 10.769], [12.781, 12.041, 9.688], [10.046, 11.098, 4.407], [1.414, 9.439, 9.179], [5.062, 5.472, 0.856], [4.072, 11.824, 3.008], [2.349, 7.573, 7.373], [6.821, 2.597, 9.131], [2.645, 6.593, 13.997], [6.871, 11.546, 3.396], [11.537, 8.721, 7.904], [1.106, 2.596, 0.602], [5.129, 4.347, 5.437], [13.045, 3.796, 4.06], [5.501, 9.907, 9.656], [11.983, 6.765, 13.357], [9.052, 10.696, 0.123], [8.343, 3.933, 13.978], [0.15, 13.808, 6.417], [3.758, 2.104, 1.91], [3.705, 12.327, 11.357], [1.925, 3.908, 10.89], [0.797, 5.146, 1.568], [12.079, 8.915, 1.065], [11.421, 7.836, 3.612], [13.484, 5.284, 9.689], [10.804, 6.355, 9.11], [2.326, 1.331, 4.187], [3.59, 4.075, 7.757], [2.547, 12.256, 8.825], [6.535, 13.915, 8.341], [13.642, 2.89, 7.843], [8.185, 8.054, 1.713], [5.202, 9.358, 13.845], [8.095, 7.66, 5.641], [13.948, 7.873, 11.361], [0.139, 7.747, 4.196], [7.847, 3.214, 6.58], [9.576, 4.038, 11.47], [9.253, 3.897, 3.847], [9.679, 13.77, 5.141], [10.177, 13.064, 12.592], [4.494, 6.223, 10.995], [1.575, 10.113, 0.675], [10.782, 3.007, 7.179], [13.903, 10.586, 12.517], [13.967, 11.131, 5.659], [5.999, 11.0, 6.468], [6.907, 5.973, 9.622]]}}, "structure_relaxed_by_dft": {"cubic_cell_side_angstrom": 14.017, "positions_angstrom": {"As": [[5.674, 8.708, 6.19], [2.703, 0.699, 12.6], [10.963, 12.974, 7.757], [5.976, 13.104, 0.131], [11.968, 13.992, 4.239], [9.205, 11.301, 8.33], [4.516, 0.574, 5.781], [0.075, 6.662, 6.422], [3.591, 8.923, 11.257], [10.711, 10.012, 9.842], [0.938, 4.383, 5.657], [6.778, 7.294, 13.717], [11.247, 4.658, 5.302], [8.212, 12.88, 10.023], [7.709, 13.311, 1.86], [3.919, 12.149, 5.804], [9.731, 0.634, 9.179], [11.439, 0.408, 10.941], [6.882, 11.17, 12.813], [12.464, 11.629, 3.507], [5.253, 8.08, 3.797], [6.985, 6.307, 4.003]], "Te": [[7.506, 8.514, 10.115], [10.716, 5.09, 1.526], [2.928, 1.033, 7.93], [12.553, 13.292, 0.194], [11.553, 2.908, 12.027], [1.102, 13.323, 1.608], [4.66, 2.535, 12.257], [11.19, 0.986, 1.943], [3.351, 6.354, 4.365], [6.698, 1.287, 3.205], [6.945, 0.897, 12.488], [0.994, 1.552, 10.77], [12.63, 11.727, 9.804], [10.193, 10.677, 4.509], [1.491, 9.066, 9.374], [5.184, 5.653, 1.053], [4.003, 11.816, 3.153], [2.533, 7.527, 6.939], [6.851, 2.516, 9.249], [2.697, 6.783, 0.084], [6.608, 11.11, 2.8], [11.494, 8.638, 7.722], [1.335, 2.678, 0.794], [5.526, 4.309, 5.317], [13.211, 3.654, 3.868], [5.257, 10.024, 9.519], [11.461, 6.757, 13.225], [9.15, 10.254, 13.873], [8.365, 4.096, 0.45], [0.33, 13.802, 6.576], [4.088, 2.125, 1.949], [3.738, 12.553, 11.451], [2.256, 4.049, 10.576], [0.924, 5.305, 1.618], [12.324, 8.866, 0.834], [11.301, 7.895, 3.751], [13.403, 5.44, 9.535], [10.822, 6.195, 8.749], [2.534, 1.312, 4.178], [3.661, 3.981, 8.031], [2.384, 12.343, 9.048], [6.222, 13.927, 8.512], [13.859, 2.972, 7.657], [8.348, 8.173, 1.622], [5.158, 9.423, 13.779], [8.093, 7.694, 5.965], [13.831, 7.747, 11.206], [0.027, 7.899, 4.064], [7.905, 3.546, 6.885], [9.212, 4.294, 11.825], [9.336, 3.612, 3.866], [9.573, 13.488, 5.312], [9.936, 13.152, 12.659], [4.41, 6.377, 11.197], [1.525, 10.616, 1.077], [11.159, 2.634, 7.07], [13.762, 10.412, 12.885], [0.022, 11.211, 5.593], [6.336, 11.301, 6.336], [6.323, 6.213, 9.161]]}}, "run_times": ["a learned potential's quench at 0.5 K/ps in LAMMPS, 4 melts to a run, 4 runs (400 atoms): 6,447 to 6,475 s each on 4 vCPUs (AMD EPYC).", "a learned potential's quench of 6 small cells in LAMMPS (81 atoms): 341 s on 4 vCPUs (AMD EPYC).", "r²SCAN-D3 relaxation, 6 runs (81 to 82 atoms): 204 to 555 s each on 16 vCPUs (AMD EPYC).", "r²SCAN-D3 single point, 6 runs (81 to 82 atoms): 10 to 21 s each on 16 vCPUs (AMD EPYC).", "HSE06 single point, 6 runs (81 to 82 atoms): 34 to 71 s each on 16 vCPUs (AMD EPYC, Intel Xeon)."]}